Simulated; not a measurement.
{"formula": "CrCmO4Cl", "space_group": "C2/m", "property": "magnetic ground state among collinear orders", "method": {"name": "r²SCAN", "program": "dft", "known_error": "On compounds of Ce, Yb and the actinides in our tests, it told rightly whether a magnet has a net moment or is an antiferromagnet in 29 of 41, and gave moments to 30 of 43 that have no magnetic order."}, "notes": ["The moments are spins alone, and a site's is that within a sphere whose radius is about 0.4 of its atom's shortest bond.", "The values with spin–orbit coupling rest on a further run, with no atom moved and the spins started along c. All the others leave it out.", "Nearly all the compounds of Cm from which the hull is built are copies of like elements' compounds, so a missing competing phase is likelier than usual.", "The gap in r²SCAN is typically 20 to 30% too narrow, by our tests.", "With spin–orbit coupling a gap in r²SCAN is usually too narrow, so it needn't be nearer the real one than the gap without."], "caution": "Some of these results are doubtful; see the notes after them.", "values": {"magnetic_order": "antiferromagnetic", "kind_of_order_is_decided_in_this_method": true, "net_moment_μB_per_formula_unit": 0.0, "site_moments_μB": {"Cm": [6.43, -6.43]}, "with_spin_orbit": {"sizes_of_spin_moments_μB": {"Cm": 6.25}}, "without_it_on_the_same_k_points": {"sizes_of_spin_moments_μB": {"Cm": 6.43}}, "list_of_orders": [{"order": "the ground state's order (spins opposed in all of the Cm–Cm pairs at 4.07 Å, all at 4.41 Å, all at 6.17 Å, none at 6.22 Å and all at 6.49 Å)", "energy_meV_per_magnetic_atom": -5.2}, {"order": "spins opposed in all of the Cm–Cm pairs at 4.07 Å, all at 4.41 Å, 1/3 at 6.17 Å, none at 6.22 Å and none at 6.49 Å", "energy_meV_per_magnetic_atom": -4.9}, {"order": "spins opposed in all of the Cm–Cm pairs at 4.07 Å, none at 4.41 Å, 2/3 at 6.17 Å, all at 6.22 Å and none at 6.49 Å", "energy_meV_per_magnetic_atom": -4.4}, {"order": "spins opposed in all of the Cm–Cm pairs at 4.07 Å, none at 4.41 Å, none at 6.17 Å, all at 6.22 Å and all at 6.49 Å", "energy_meV_per_magnetic_atom": -4.1}, {"order": "parallel spins", "energy_meV_per_magnetic_atom": 0}]}, "structure": {"cell": {"a": 10.086, "b": 7.274, "c": 6.717, "beta": 104.93}, "sites": [["Cr", "4i", 0.1377, 0, 0.2665], ["Cm", "4i", 0.2752, 0, 0.8792], ["Cl", "4i", 0.4821, 0, 0.2397], ["O", "4i", 0.0266, 0, 0.7656], ["O", "4i", 0.2136, 0, 0.5095], ["O", "8j", 0.1858, 0.1792, 0.1461]], "relaxed_in": "r²SCAN", "starting_structure": "a guess, made by putting other elements into another crystal's structure, with its cell estimated from like compounds, by learned potentials and a fit to DFT's volumes"}, "ground_state": {"method": "r²SCAN", "program": "dft", "energy_above_hull_meV_per_atom": 0}, "notes_on_the_results": {"notes": ["By their coarse meshes of k-points, the list's energies can be several meV off.", "Spins are opposed in all of the Cm–Cm pairs at 4.07 Å and in all at 4.41 Å. The spins form alternating (110) layers, 2.6 to 3.2 Å apart.", "This is the lowest state found from 12 collinear starts. The list's distances and energies, per Cm, are from rougher runs with fewer k-points, on the structure relaxed from parallel spins. With the full k-points, and relaxed only where that promised a gain, this state lies 5.2 meV per Cm below parallel spins. Relaxing this order promised next to no gain, so its structure is the one to which the parallel start relaxed. The list leaves out further states, from −3.2 up."]}}